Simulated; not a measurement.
{"formula": "NaLa4AuO8", "space_group": "Cmmm", "property": "effective masses", "method": {"name": "r²SCAN without spin–orbit coupling or phonons, as the bare bands' conductivity masses, averaged over each edge's carriers at 300 K", "program": "The DFT code and BoltzTraP2 26.3.1"}, "notes": ["A carrier's mass is the harmonic mean over directions.", "The distance to the next band is the least at one k-point, among the states within 0.1 eV of the edge.", "Spin–orbit coupling on its heavy atoms can change the masses markedly.", "Values are capped at 50 mₑ. A heavier mass is only rough, and the interpolation's noise can make it far too light.", "Coordinates of k are in the reciprocal axes of the conventional cell.", "The remaining notes are on the crystal's structure and ground state.", "In our tests on compounds of Rh, Ir, Pd, Pt or Au with oxygen or a halogen, the gap in r²SCAN was typically 30 to 50% narrower than HSE06's, which may itself be too wide."], "caution": "Some of these results are doubtful; see the notes after them.", "values": {"electron_mass_mₑ": 0.84, "electron_masses_by_direction_mₑ": {"along a": 0.56, "along c": 0.56, "along b": "over 50"}, "electron_density_of_states_mass_mₑ": 2.4, "effective_density_of_conduction_states_at_300_K_per_cm3": 9.2e+19, "conduction_bottom_at": "zone-boundary point k = (0.5, 0.5, 0.5)", "distance_to_the_next_conduction_band_eV": 2.0, "hole_mass_mₑ": 3.4, "hole_masses_by_direction_mₑ": {"along c": 2.3, "along a": 2.3, "along b": "over 50"}, "hole_density_of_states_mass_mₑ": 6.1, "effective_density_of_valence_states_at_300_K_per_cm3": 3.8e+20, "valence_top_at": "zone-boundary point k = (0.5, 0.5, 0.5)", "distance_to_the_next_valence_band_eV": 0.09}, "structure": {"cell": {"a": 5.859, "b": 12.353, "c": 5.86}, "sites": [["Na", "2a", 0, 0, 0], ["La", "4i", 0, 0.3504, 0], ["La", "4j", 0, 0.1508, 0.5], ["Au", "2c", 0.5, 0, 0.5], ["O", "8m", 0.25, 0.25, 0.2483], ["O", "8o", 0.2598, 0, 0.2603]], "relaxed_in": "r²SCAN", "starting_structure": "a guess, made by putting other elements into another crystal's structure, and relaxing or resizing it with learned potentials"}, "ground_state": {"method": "r²SCAN", "program": "dft", "energy_above_hull_meV_per_atom": 0, "magnetic_order": "none"}, "notes_on_the_results": {"notes": ["Electrons, whose edge lies at the zone-boundary point k = (0.5, 0.5, 0.5): 0.56 mₑ along a, 0.56 along c and 320 along b, with a harmonic mean of 0.84. Their density-of-states mass, with all bands and valleys, is 2.39 mₑ. At the edge's own wavevector, the next band lies 2.14 eV higher. Among the states within 0.1 eV of the edge, that vertical distance falls to about 2.00 eV.", "Holes, whose edge lies at the zone-boundary point k = (0.5, 0.5, 0.5): 2.29 mₑ along c, 2.32 along a and 140 along b, with a harmonic mean of 3.43. Their density-of-states mass, with all bands and valleys, is 6.13 mₑ. At the edge's own wavevector, the next band lies 0.25 eV lower. Among the states within 0.1 eV of the edge, that vertical distance falls to about 0.09 eV."], "on_the_method": {"known_error": "We have no test on bands as narrow as its holes', whose masses depend strongly on the functional, and whose real carriers often hop as small polarons."}}, "run_times": {"this_property": ["r²SCAN single point with band energies, 2 runs (14 atoms, 48 k-points): 12 s (bands at 2 k-points) and 25 s (bands at 60 k-points) on 4 vCPUs (Intel Xeon).", "r²SCAN single point with band energies, 4 runs (14 atoms, 48 k-points): from 15 s (bands at 213 k-points) to 38 s (bands at 320 k-points) on 16 vCPUs (Intel Xeon), summing to 1.8 min.", "BoltzTraP2, band interpolation and Boltzmann transport (14 atoms, 6 bands, 507 irreducible k-points): 5 s on 4 vCPUs (AMD EPYC).", "Together these used 32 vCPU-minutes."]}}